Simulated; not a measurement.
{"film": "amorphous In–Ga–Zn oxide (In:Ga:Zn = 1:2:1)", "defect": "an added N₂ molecule", "series": "N₂ molecules in amorphous In–Ga–Zn oxide (In:Ga:Zn = 1:2:1), from site to site", "method": "Plane-wave PAW DFT in our DFT code, at the one k-point (¼, ¼, ¼) and at the film's own fixed lattice. r²SCAN found the structures, with the middle of a smooth cutoff at 330 eV in the searches and then at 540 eV. HSE06, DD-PBE0 and HISS are single points at those structures, at 510 eV. DD-PBE0 has 1/ε∞ = 0.287 of exact exchange, by the film's calculated ε∞, and HISS is a double range-separated hybrid. An even number of electrons was relaxed without spin, and then tested for a lower magnetic state in r²SCAN, but not in the hybrids. \"HSE06, relaxed\" is no single point, but has each structure converged again in HSE06. At each charge DFT relaxed starting structures about the site. Where a first round of those gave a form of the wanted sort, with an even number of electrons, a learned potential proposed more. The lowest form of that sort was taken, which needn't be the lowest in the cell. Where hops were searched, it then settled, step by step, into any lower minimum that it reaches with its charge kept, either over less than 0.2 eV or, if that minimum is no hop away, by a way no higher than its lowest hop. The film wasn't annealed about it. Only whole, neutral N₂ was searched. The first starts lay within about 3.5 Å of the chosen O, and were followed wherever they relaxed to. No dispersion correction was added, which would lower a molecule's energy in the film. Its turning and rattling are treated as harmonic vibrations, which is crude in a wide void. A hop moves the defect by over 1.5 Å, or changes which anions are bonded to each other. It keeps its charge all the way, and in r²SCAN has a barrier back of at least 0.15 eV. Ways on which the charge leaves for a band weren't aimed at, and don't count. A hop may only cross the void that it's in, and leaving that can take several times as much, so the lowest doesn't show how mobile it is. It starts beside its cell's widest void, so the barriers to leaving that are probably higher than those between narrower places. A hop's barrier is r²SCAN's highest saddle over the start, with no zero-point energy or correction for images. Where it has several, those within 0.1 eV of that one were tested too, and some lower ones, as where its prefactor is large. Its rate adds the waiting time over any of them that lengthens the wait by a quarter or more in some method. An untested one may still be the slowest. A rate is along that one way, and counts no time in any minimum but the start. A hop's end may fall further. A single hop may be undone, so these aren't the activation energies of diffusion. Climbing-image nudged elastic bands (NEBs) ran towards the likeliest neighbouring minima. A saddle was sought at each hump, and any that converged was relaxed down both sides, until saddles, or NEBs with no hump, joined the two ends, or a few rounds had run. The lowest hops found are given, with each sort of end in turn. Rates are from harmonic transition-state theory with quantum modes and no thermal expansion, times Skodje and Truhlar's tunnelling factor for a parabolic barrier. A prefactor is one saddle's rate divided by exp(−barrier/kT), so it includes the zero-point energy, which the barrier leaves out. Every method's rate has r²SCAN's prefactor, in which any other mode within 15 cm⁻¹ of zero counts as 15. The modes are the whole cell's, at the lower cutoff. Structures and charges are r²SCAN's. A way that was still unjoined after a few rounds of NEBs was dropped, unless those put it under every joined hop, in which case more were run. In, Ga and Zn count as bonded to O, F or N within 2.65, 2.35 and 2.5 Å, and to Cl within 0.35 more. Two anions are bonded within 2.1 Å, or 2.3 with Cl. A metal's count of O leaves out an added O₂. Its bond to O is broken or made if it passes that length by 0.15 Å on both sides.", "film's_making": "The film is modelled by 8 cubic, periodic and stoichiometric cells of 171 atoms, with no surface and no hydrogen of their own. A learned potential cooled each from a melt, at 10 K/ps from 1,900 to 700 K, at no pressure. r²SCAN relaxed the cells to zero pressure, though a cube keeps a shear stress of about 1 GPa, and aged them: it put a vacancy (neutral, and +2) or a proton at each O, or a hydride beside each metal atom, relaxed, undid that and relaxed again, and kept any form that was over 0.04 eV lower with no O–O or metal–metal bond. A wider search can still find lower ones. A sputtered or ALD film isn't made so, and its structure may differ.", "known_errors": "At 14 sites of seven such defects in two compositions, r²SCAN's search was repeated with about twice the starts and paths. Two, of F and Cl in an O's place, found lower starts and hadn't ended. Of the others' 14 lowest barriers, eight stayed within 0.05 eV, and six fell, by 3 to 23%, so a lower hop is often missed. Converged again in cells four times as large, in r²SCAN at the lower cutoff, 13 barriers moved by 0.06 eV (root mean square; 4% of their mean), and one of them by about 20%. Another, which moves 26 atoms, didn't converge there. At the same structures, 94 r²SCAN barriers, none of them O₂'s, differed in VASP by 0.05 eV (root mean square; 4% of their mean), and the oxide ion's by 9%. Against the RPA at the same structures, 131 barriers of F, Cl, N₂ and the oxide ion differed by 8% in r²SCAN, 4% in HSE06, 5% in DD-PBE0 and 14% in HISS (root mean squares, over their mean of 1.3 eV). These defects' prefactors weren't tested, and nor was the harmonic approximation.", "lab_check": "We know of no measured barrier or rate that is surely this defect's, so these values are unchecked.", "cell": {"atoms": "In18 Ga36 Zn18 O99", "side_Å": 12.81, "film's_density_g/cm³": 5.66}, "site": "cell 7, site 85, an O that was chosen beside its cell's widest void", "charges": [{"charge": "0", "start": {"it_is": "an N₂ molecule", "bonds": ["N–N at 1.094 Å"], "its_anions": [{"atom": "N", "its_metals_(and_how_many_O_each_has)": "Zn at 2.36 Å (4 O)", "Bader_charge_e": -0.09}, {"atom": "N", "its_metals_(and_how_many_O_each_has)": "none", "Bader_charge_e": 0.0}]}, "search": "12 relaxations at neighbouring places, 11 NEBs and 8 saddles, some of which may be the same", "hops": [{"hop": "N₂ moves to another place", "its_move_Å": 2.63, "saddles_on_the_way": 2, "at_the_highest": "a rearrangement on the way", "film's_change": {"furthest_move": "N by 2.86 Å", "move_over_0.5_Å": "2 N, 1 Ga, 1 In and 3 O", "bonds_broken": "2 In–O and 1 Ga–O", "bonds_made": "1 In–O, 2 Ga–O and 1 Zn–O"}, "saddle": {"its_unstable_mode_moves_most": "Ga", "bonds": ["N–N at 1.097 Å"], "its_anions": [{"atom": "N", "its_metals_(and_how_many_O_each_has)": "Zn at 2.42 Å (4 O)", "Bader_charge_e": -0.09}, {"atom": "N", "its_metals_(and_how_many_O_each_has)": "none", "Bader_charge_e": -0.02}], "moving_O's_metals": "Ga at 1.85 Å (4 O), Zn at 1.98 Å (4 O), Zn at 2.04 Å (4 O)", "atoms_within_3.5_Å_of_the_moving_O_xyz": "O 0.00 0.00 0.00; Ga -0.01 0.44 1.80; Zn -1.82 0.22 -0.73; Zn 0.43 -2.00 0.00; Ga 0.96 1.87 -1.41; N -0.29 0.12 -2.60; O 0.41 2.72 0.03; N 0.65 -0.40 -2.80; O 1.73 0.89 2.23; O -2.89 -0.52 0.86; O 1.56 -2.14 1.57; O -1.11 1.87 2.26; O -1.38 -2.66 0.98; O 0.08 -2.67 -1.76; O -0.68 -0.79 3.05; O -2.28 2.12 -0.92; O -2.38 -1.26 -1.91; O 2.63 1.32 -1.72", "imaginary_wavenumber_cm⁻¹": 104}, "end": {"it_is": "an N₂ molecule", "bonds": ["N–N at 1.095 Å"], "its_anions": [{"atom": "N", "its_metals_(and_how_many_O_each_has)": "Zn at 2.28 Å (4 O)", "Bader_charge_e": -0.12}, {"atom": "N", "its_metals_(and_how_many_O_each_has)": "none", "Bader_charge_e": 0.02}]}, "end_over_the_start_eV": {"r²SCAN": 0.31, "HSE06": 0.35, "DD-PBE0": 0.38, "HISS": 0.44, "HSE06, relaxed": 0.35}, "barrier_eV": {"r²SCAN": 0.89, "HSE06": 0.91, "DD-PBE0": 0.93, "HISS": 0.95, "HSE06, relaxed": 0.91}, "barrier's_range_across_methods": {"eV": 0.06, "percent_of_their_mean": 7}, "zero-point_change_eV": -0.02, "rates": {"100 °C": {"prefactor_THz": 17.0, "log10_of_the_rate_per_second": {"r²SCAN": 1.2, "HSE06": 0.9, "DD-PBE0": 0.7, "HISS": 0.4, "HSE06, relaxed": 0.9}, "range_in_decades": 0.8}, "250 °C": {"prefactor_THz": 16.0, "log10_of_the_rate_per_second": {"r²SCAN": 4.6, "HSE06": 4.4, "DD-PBE0": 4.3, "HISS": 4.0, "HSE06, relaxed": 4.4}, "range_in_decades": 0.6}, "400 °C": {"prefactor_THz": 15.0, "log10_of_the_rate_per_second": {"r²SCAN": 6.5, "HSE06": 6.3, "DD-PBE0": 6.2, "HISS": 6.0, "HSE06, relaxed": 6.4}, "range_in_decades": 0.5}}}]}], "note_on_the_runs": "A run of rough relaxations has up to four, with the time of all and the steps of the longest.", "run_times": ["rough r²SCAN relaxations of a search, in our DFT code, 3 runs (173 atoms): 730 to 865 s each on 4 vCPUs (AMD EPYC, AMD EPYC 9755).", "rough r²SCAN bands, with their saddles and descents, in our DFT code, 11 runs (173 atoms): 546 to 3,248 s each on 4 vCPUs (AMD EPYC, AMD EPYC 9755, Intel Xeon).", "r²SCAN saddle search and single point, in our DFT code (173 atoms): 1,103 s on 8 vCPUs (Intel Xeon).", "single points in HSE06, DD-PBE0, HISS, with the search for lower states, in our DFT code, 2 runs (173 atoms): 1,086 to 2,197 s each on 16 vCPUs (AMD EPYC, Intel Xeon Platinum 8375C).", "HSE06 saddle search and single point, in our DFT code (173 atoms): 1,370 s on 16 vCPUs (Intel Xeon 6975P-C).", "r²SCAN relaxation and single point, in our DFT code (173 atoms): 247 s on 8 vCPUs (AMD EPYC).", "HSE06 relaxation and single point, in our DFT code (173 atoms): 704 s on 16 vCPUs (Intel Xeon 6975P-C).", "the whole cell's rough r²SCAN force constants, by finite differences, in our DFT code, 2 runs (173 atoms): 14,184 to 19,729 s each on 4 vCPUs (AMD EPYC, AMD EPYC 9755)."]}